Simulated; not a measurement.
{"property": "segregation of a dopant, solute or vacancy to a planar fault", "host": "Al3Sc", "host_structure": "L1₂", "fault": "superlattice intrinsic stacking fault on (1 1 1), with a shift of 1/3[-1 -1 2]", "guest": "W on a site of Sc", "series": ["Guests on sites of Sc at the superlattice intrinsic stacking fault on (1 1 1), with a shift of 1/3[-1 -1 2] in L1₂ Al3Sc"], "definition": "A segregation energy is that of the cell with the guest at a site, less that with it at the reference, 10.6 Å from the fault's middle. A negative one means that the fault binds the guest.", "method": "r²SCAN, with plane waves and PAW, in a fixed periodic cell of 120 sites, in which the faults lie 24 Å apart and the guest 10.0 Å from its images. The learned potential PET-MAD, which knows no charge, relaxed 15 starts, with the guest or its neighbours pushed off each site. r²SCAN relaxed every atom, from each ideal site, keeping each start's symmetry. The plane waves faded out smoothly about a cutoff of 330 eV, with Gaussian smearing of 0.2 eV, and energies are taken to zero width. It was relaxed on 3×3×1 k-points, and its energy is on 7×7×2. The DFT code's search for lower electronic states ran on each final structure, on the coarser mesh, and included magnetic ones. PBEsol and RPBE repeated the main sites as single points on r²SCAN's structures, at 330 and 330 eV. The structures were scaled by 0.996 for PBEsol and 1.013 for RPBE, which brings the pure host to that functional's own volume. There is no spin–orbit coupling, and no vibration or temperature. Neighbours are listed out to 3.53 Å, or to 1.22 times the nearest one's distance if that is more.", "known_errors": "These segregation energies haven't been checked against measurements. Wider or longer cells, or denser k-meshes, moved the energies of ten substitutional solutes in nonmagnetic elemental metals by 0.005 eV (5%) on average, and at most by 0.02. Larger cells weren't tried in compounds. A search with three times the starts and no symmetry changed one of 13 cases drawn at random, none of them an interstitial, by over 0.01 eV. That was Ni in TiN, by 0.06, which can leave its site in several directions. A metal's expansion is an estimate, corrected by the finer mesh's stress and a guessed stiffness, and can differ by 0.05 Å from its relaxed structure's.", "doubts": ["Some of these results are doubtful; see the notes after them."], "segregation_energy_on_the_site_nearest_the_fault's_middle_eV": {"r2SCAN": -0.172, "PBEsol": -0.161, "RPBE": -0.182}, "agreement": "The methods agree on the sign. They span 0.021, or 12% of their mean size.", "lowest_site_near_the_fault": {"height_ang": 3.5, "segregation_energy_eV": {"r2SCAN": -0.18, "PBEsol": -0.179, "RPBE": -0.182}}, "sites": [{"height_ang": 1.14, "segregation_energy_eV": {"r2SCAN": -0.172, "PBEsol": -0.161, "RPBE": -0.182}, "r2SCAN": {"without_the_guest": {"neighbours_ang": "9 Al at 2.891, 3 Al at 2.910", "bader_charge_e": 1.28}, "neighbours_ang": "3 Al at 2.751, 6 Al at 2.829, 3 Al at 2.895", "move_off_the_site_ang": 0.13, "bader_charge_e": -2.86, "segregation_on_the_coarser_mesh_eV": -0.15}}, {"height_ang": 3.5, "segregation_energy_eV": {"r2SCAN": -0.18, "PBEsol": -0.179, "RPBE": -0.182}, "r2SCAN": {"without_the_guest": {"neighbours_ang": "9 Al at 2.891, 3 Al at 2.919", "bader_charge_e": 1.26}, "neighbours_ang": "3 Al at 2.757, 6 Al at 2.837, 3 Al at 2.916", "move_off_the_site_ang": 0.14, "bader_charge_e": -2.72, "segregation_on_the_coarser_mesh_eV": -0.173}}, {"height_ang": 5.85, "segregation_energy_eV": {"r2SCAN": 0.065}, "r2SCAN": {"without_the_guest": {"neighbours_ang": "3 Al at 2.881, 6 Al at 2.890, 3 Al at 2.902", "bader_charge_e": 1.26}, "neighbours_ang": "3 Al at 2.813, 6 Al at 2.845, 3 Al at 2.851", "move_off_the_site_ang": 0.02, "bader_charge_e": -2.5, "segregation_on_the_coarser_mesh_eV": 0.051}}, {"height_ang": 8.22, "segregation_energy_eV": {"r2SCAN": -0.027}, "r2SCAN": {"without_the_guest": {"neighbours_ang": "12 Al at 2.891", "bader_charge_e": 1.26}, "neighbours_ang": "6 Al at 2.834, 6 Al at 2.845", "move_off_the_site_ang": 0.0, "bader_charge_e": -2.54, "segregation_on_the_coarser_mesh_eV": -0.038}}, {"height_ang": 10.58, "role": "the reference", "stands_at_eV": 0.0, "r2SCAN": {"without_the_guest": {"neighbours_ang": "12 Al at 2.891", "bader_charge_e": 1.26}, "neighbours_ang": "3 Al at 2.831, 3 Al at 2.838, 6 Al at 2.845", "move_off_the_site_ang": 0.01, "bader_charge_e": -2.5}}], "change_in_the_fault's_energy_for_each_percent_of_those_sites_mJ_per_m2": {"about": "It's an estimate for dilute guests spread at random, with no segregation. One part sums the energies on the 6 atomic planes of Sc nearest the fault, and is uncertain by about 0.9, from the reference alone. The other is from the fault's own stress, as each per cent changes the lattice by −0.055%, taken as alike along all axes.", "r2SCAN": -1.2, "its_parts": {"from_the_sites": -3.2, "from_the_lattice": 2.0}}, "relaxation_volume_at_the_reference_from_the_cell's_pressure_r2SCAN_ang3": -11.2, "clean_fault_r2SCAN": {"energy_mJ_per_m2": 224, "expansion_along_the_normal_ang": -0.08, "volume_for_each_site_ang3": 17.03}, "perfect_crystal_r2SCAN": {"space_group": "Pm-3m (221)", "unstrained_cell_to_which_the_indices_refer": {"a_ang": 4.087, "b_ang": 4.087, "c_ang": 4.087, "alpha": 90.0, "beta": 90.0, "gamma": 90.0}, "bulk_modulus_at_fixed_shape_and_sites_GPa": 94}, "structures_r2SCAN": {"about": "The atoms are those nearest the guest, in Å from it, with z along the fault's normal.", "cell_ang": [[8.669, -5.005, 0.0], [0.0, 10.01, 0.0], [-2.89, -1.668, 23.551]], "at_a_height_of_1.14_ang": ["W 0.000 0.000 0.000", "Al -1.423 -0.822 2.205", "Al 1.422 -0.822 2.207", "Al 0.000 1.643 2.207", "Al -1.468 -2.417 -0.106", "Al -2.827 -0.063 -0.106", "Al 1.467 -2.416 -0.106", "Al -1.359 2.479 -0.106", "Al 2.828 -0.060 -0.105", "Al 1.361 2.479 -0.105", "Al 1.422 -0.822 -2.384", "Al -0.001 1.643 -2.384", "Al -1.423 -0.822 -2.384", "Sc -0.002 -3.361 2.224", "Sc -2.912 1.679 2.224", "Sc 2.910 1.680 2.229", "Sc 2.940 1.698 -2.427", "Sc -0.001 -3.397 -2.426", "Sc -2.942 1.698 -2.426", "Sc 0.002 0.001 -4.814", "Al -1.438 0.831 4.571", "Al 0.001 -1.661 4.571", "Al 1.439 0.831 4.571", "Al 4.225 -2.438 -0.105", "Al 0.001 4.878 -0.105", "Al -4.228 -2.441 -0.106", "Al -1.443 4.160 2.210", "Al 2.881 -3.329 2.210", "Al -2.883 -3.329 2.210", "Al -4.325 -0.832 2.210"], "at_the_reference": ["W 0.000 0.000 0.000", "Al 1.424 -0.824 2.303", "Al -0.002 1.645 2.303", "Al -1.430 -0.826 2.301", "Al 1.423 0.822 -2.311", "Al -0.002 -1.646 -2.313", "Al -1.426 0.822 -2.313", "Al 2.845 -0.001 -0.006", "Al 1.421 -2.465 -0.006", "Al 1.422 2.464 -0.006", "Al -1.424 2.463 -0.006", "Al -1.424 -2.465 -0.008", "Al -2.846 0.000 -0.008", "Sc 2.900 1.675 2.347", "Sc -0.004 -3.353 2.344", "Sc -2.906 1.674 2.344", "Sc 2.904 -1.677 -2.355", "Sc -0.001 3.353 -2.355", "Sc -2.906 -1.678 -2.357", "Al 1.436 0.829 4.688", "Al -0.004 -1.663 4.690", "Al -1.442 0.828 4.690", "Al 2.883 -3.326 2.334", "Al -1.439 4.160 2.334", "Al -1.440 -0.831 -4.697", "Al 1.438 -0.831 -4.700", "Al 0.000 1.661 -4.700", "Al -4.326 -0.839 2.334", "Al -2.889 -3.327 2.334", "Al 4.318 0.838 -2.348"]}, "notes_on_the_results": {"doubts": ["The two farthest sites differ by 0.027 eV, or 15% of the largest energy near the fault, so the reference is that uncertain."]}, "run_times": ["r²SCAN relaxation of the perfect crystal, in the DFT code (4 atoms): 14 s on 8 vCPUs (AMD EPYC).", "a search of a boundary's structures on the learned potential PET-MAD (40 atoms): 38 s on 16 vCPUs (Intel Xeon).", "r²SCAN relaxation of a fault, with single points of it and of the perfect crystal, in the DFT code (40 atoms): 290 s on 16 vCPUs (AMD EPYC).", "a search of a guest's sites and forms on the learned potential PET-MAD (120 atoms): 55 s on 16 vCPUs (AMD EPYC).", "r²SCAN runs of the wide cell without a guest, in the DFT code, 2 runs (120 atoms): 127 to 346 s each on 16 vCPUs (AMD EPYC, Intel Xeon).", "r²SCAN relaxation and single point of a guest at one site, in the DFT code, 5 runs (120 atoms): 319 to 1,543 s each on 16 vCPUs (AMD EPYC, Intel Xeon, Intel Xeon 6975P-C).", "PBEsol search for the perfect crystal's volume, in the DFT code (4 atoms): 5 s on 8 vCPUs (AMD EPYC).", "PBEsol single points on r²SCAN's structures, in the DFT code, 3 runs (120 atoms): 152 to 367 s each on 16 vCPUs (Intel Xeon, Intel Xeon 6975P-C).", "RPBE search for the perfect crystal's volume, in the DFT code (4 atoms): 6 s on 8 vCPUs (AMD EPYC).", "RPBE single points on r²SCAN's structures, in the DFT code, 3 runs (120 atoms): 190 to 399 s each on 16 vCPUs (Intel Xeon)."]}